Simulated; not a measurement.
{"series": "Light impurities in WC, at C vacancies", "what_changes": "the guest", "about": "These values are gathered from the members' own records, and the series may have further members that aren't given here. A pair of members is compared in the methods that have both. The methods disagree on it if two put it in opposite orders, each by more than any stated margin, and it's otherwise too close to tell if one is within that margin. Signs are counted likewise. A percentage is null where the mean size is within the margin. Agreement between methods doesn't show that they're right.", "quantities": [{"quantity": "the static solution energy from the guest's element, with the removed atom going to its own pure element, in eV", "methods_and_checks": ["Calculated in VASP, in an ideal crystal, at r²SCAN's structures, which began from learned potentials' searches. The other methods are single points. We found no sound measurement for this sort of guest and host, so these values are unchecked."], "members": [{"member": "H", "note": "The guest's element is taken as H₂ gas.", "r²SCAN": 2.9, "r²SCAN+rVV10": 2.92, "PBEsol": 2.78, "RPBE": 2.9}, {"member": "He", "note": "The guest's element is taken as He gas.", "r²SCAN": 6.5, "r²SCAN+rVV10": 6.54, "PBEsol": 6.34, "RPBE": 6.48}, {"member": "B", "note": "The guest's element is taken as α-rhombohedral B.", "r²SCAN": 0.8, "r²SCAN+rVV10": 0.82, "PBEsol": 0.73, "RPBE": 0.68}, {"member": "N", "note": "The guest's element is taken as N₂ gas.", "r²SCAN": -1.16, "r²SCAN+rVV10": -1.3, "PBEsol": -1.26, "RPBE": -0.56}, {"member": "O", "note": "The guest's element is taken as O₂ gas.", "r²SCAN": -2.11, "r²SCAN+rVV10": -2.23, "PBEsol": -1.92, "RPBE": -1.35}, {"member": "F", "note": "The guest's element is taken as F₂ gas.", "r²SCAN": 0.36, "r²SCAN+rVV10": 0.3, "PBEsol": 0.86, "RPBE": 1.17}, {"member": "P", "note": "The guest's element is taken as P₂ gas, which is not its standard state. Its own record lists a doubt.", "r²SCAN": 0.17, "r²SCAN+rVV10": -0.01, "PBEsol": -0.07, "RPBE": 0.49}, {"member": "S", "note": "The guest's element is taken as S₂ gas, which is not its standard state.", "r²SCAN": 0.22, "r²SCAN+rVV10": 0.02, "PBEsol": -0.11, "RPBE": 0.62}, {"member": "Cl", "note": "The guest's element is taken as Cl₂ gas. Its own record lists a doubt.", "r²SCAN": 3.27, "r²SCAN+rVV10": 3.07, "PBEsol": 3.02, "RPBE": 3.81}, {"member": "Ar", "note": "The guest's element is taken as Ar gas. Its own record lists a doubt.", "r²SCAN": 11.25, "r²SCAN+rVV10": 11.06, "PBEsol": 10.7, "RPBE": 11.69}, {"member": "Br", "note": "The guest's element is taken as Br₂ gas, which is not its standard state. Its own record lists a doubt.", "r²SCAN": 5.82, "r²SCAN+rVV10": 5.63, "PBEsol": 5.43, "RPBE": 6.2}, {"member": "I", "note": "The guest's element is taken as I₂ gas, which is not its standard state. Its own record lists a doubt.", "r²SCAN": 9.83, "r²SCAN+rVV10": 9.6, "PBEsol": 9.2, "RPBE": 9.84}], "agreement": {"margin": 0.03, "all methods": {"on_each_member's_sign": {"agree": 10, "disagree": 2}, "on_each_pair's_order": {"agree": 64, "disagree": 2}}, "r²SCAN+rVV10 against r²SCAN": {"on_each_member's_sign": {"agree": 10, "disagree": 0, "too_close_to_tell": 2}, "on_each_pair's_order": {"agree": 65, "disagree": 0, "too_close_to_tell": 1}, "mean_difference": -0.119, "mean_absolute_difference_as_percent_of_the_mean_size": 3.6, "mean_absolute_difference_in_changes_between_members_as_percent_of_their_mean_size": 2.2}, "PBEsol against r²SCAN": {"on_each_member's_sign": {"agree": 10, "disagree": 2}, "on_each_pair's_order": {"agree": 64, "disagree": 2}, "mean_difference": -0.179, "mean_absolute_difference_as_percent_of_the_mean_size": 8.0, "mean_absolute_difference_in_changes_between_members_as_percent_of_their_mean_size": 7.0}, "RPBE against r²SCAN": {"on_each_member's_sign": {"agree": 12, "disagree": 0}, "on_each_pair's_order": {"agree": 65, "disagree": 1}, "mean_difference": 0.343, "mean_absolute_difference_as_percent_of_the_mean_size": 9.9, "mean_absolute_difference_in_changes_between_members_as_percent_of_their_mean_size": 7.4}}}, {"quantity": "the static binding energy of an interstitial guest to the vacancy, positive where they attract, in eV", "methods_and_checks": ["Calculated in VASP, in an ideal crystal, at r²SCAN's structures, which began from learned potentials' searches. The other methods are single points. We found no sound measurement for this sort of guest and host, so these values are unchecked."], "members": [{"member": "H", "r²SCAN": 0.25, "r²SCAN+rVV10": 0.27, "PBEsol": 0.39, "RPBE": 0.29}, {"member": "He", "r²SCAN": 1.39, "r²SCAN+rVV10": 1.4, "PBEsol": 1.62, "RPBE": 1.55}, {"member": "B", "r²SCAN": 2.58, "r²SCAN+rVV10": 2.62, "PBEsol": 2.6, "RPBE": 2.55}, {"member": "N", "r²SCAN": 7.58, "r²SCAN+rVV10": 7.74, "PBEsol": 7.6, "RPBE": 7.07}, {"member": "O", "r²SCAN": 6.69, "r²SCAN+rVV10": 6.78, "PBEsol": 6.62, "RPBE": 6.2}, {"member": "F", "r²SCAN": 4.49, "r²SCAN+rVV10": 4.54, "PBEsol": 4.48, "RPBE": 4.24}, {"member": "P", "note": "Its own record lists a doubt.", "r²SCAN": 7.44, "r²SCAN+rVV10": 7.55, "PBEsol": 7.41, "RPBE": 6.98}, {"member": "S", "r²SCAN": 7.68, "r²SCAN+rVV10": 7.79, "PBEsol": 7.62, "RPBE": 7.18}, {"member": "Cl", "note": "Its own record lists a doubt.", "r²SCAN": 7.85, "r²SCAN+rVV10": 7.97, "PBEsol": 7.77, "RPBE": 7.33}, {"member": "Ar", "note": "Its own record lists a doubt.", "r²SCAN": 7.9, "r²SCAN+rVV10": 8.0, "PBEsol": 7.52, "RPBE": 7.26}, {"member": "Br", "note": "Its own record lists a doubt.", "r²SCAN": 7.57, "r²SCAN+rVV10": 7.68, "PBEsol": 7.48, "RPBE": 7.06}, {"member": "I", "note": "Its own record lists a doubt.", "r²SCAN": 7.18, "r²SCAN+rVV10": 7.28, "PBEsol": 7.08, "RPBE": 6.68}], "agreement": {"margin": 0.03, "all methods": {"on_each_member's_sign": {"agree": 12, "disagree": 0}, "on_each_pair's_order": {"agree": 61, "disagree": 3, "too_close_to_tell": 2}}, "r²SCAN+rVV10 against r²SCAN": {"on_each_member's_sign": {"agree": 12, "disagree": 0}, "on_each_pair's_order": {"agree": 64, "disagree": 0, "too_close_to_tell": 2}, "mean_difference": 0.085, "mean_absolute_difference_as_percent_of_the_mean_size": 1.5, "mean_absolute_difference_in_changes_between_members_as_percent_of_their_mean_size": 1.7}, "PBEsol against r²SCAN": {"on_each_member's_sign": {"agree": 12, "disagree": 0}, "on_each_pair's_order": {"agree": 61, "disagree": 3, "too_close_to_tell": 2}, "mean_difference": -0.0342, "mean_absolute_difference_as_percent_of_the_mean_size": 1.8, "mean_absolute_difference_in_changes_between_members_as_percent_of_their_mean_size": 5.3}, "RPBE against r²SCAN": {"on_each_member's_sign": {"agree": 12, "disagree": 0}, "on_each_pair's_order": {"agree": 64, "disagree": 1, "too_close_to_tell": 1}, "mean_difference": -0.351, "mean_absolute_difference_as_percent_of_the_mean_size": 6.7, "mean_absolute_difference_in_changes_between_members_as_percent_of_their_mean_size": 9.5}}}]}